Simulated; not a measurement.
{"formula": "Rb5LaO4", "space_group": "Pmmn", "property": "effective masses", "method": {"name": "r²SCAN+rVV10 without spin–orbit coupling or phonons, as the bare bands' conductivity masses, averaged over each edge's carriers at 300 K", "program": "The DFT code and BoltzTraP2 26.3.1", "known_error": "We have no test on bands as narrow as its holes', whose masses depend strongly on the functional, and whose real carriers often hop as small polarons, while in our tests the electrons' masses of 12 semiconductors were 8% off HSE06's."}, "notes": ["A carrier's mass is the harmonic mean over directions.", "The distance to the next band is the least at one k-point, among the states within 0.1 eV of the edge.", "The remaining notes are on the crystal's structure and ground state.", "The gap in r²SCAN+rVV10 is typically 20 to 30% too narrow, by our tests."], "caution": "The crystal's structure or ground state is in some doubt; see the notes after the results.", "values": {"electron_mass_mₑ": 0.49, "electron_masses_by_direction_mₑ": {"along a": 0.48, "along b": 0.48, "along c": 0.5}, "electron_density_of_states_mass_mₑ": 0.48, "effective_density_of_conduction_states_at_300_K_per_cm3": 8.4e+18, "conduction_bottom_at": "Γ", "distance_to_the_next_conduction_band_eV": 1.42, "hole_mass_mₑ": 3.7, "hole_masses_by_direction_mₑ": {"along c": 2.8, "along a": 4.0, "along b": 4.7}, "hole_density_of_states_mass_mₑ": 3.5, "effective_density_of_valence_states_at_300_K_per_cm3": 1.6e+20, "valence_top_at": "Γ", "distance_to_the_next_valence_band_eV": 0.0}, "structure": {"origin_choice": 2, "cell": {"a": 8.673, "b": 9.064, "c": 6.566}, "sites": [["Rb", "2a", 0.25, 0.25, 0.1794], ["Rb", "8g", 0.0127, 0.5603, 0.2578], ["La", "2b", 0.25, 0.75, 0.784], ["O", "4e", 0.25, 0.5352, 0.9721], ["O", "4f", 0.5256, 0.25, 0.398]], "relaxed_in": "r²SCAN+rVV10", "starting_structure": "a guess, made by putting other elements into another crystal's structure, and relaxing or resizing it with learned potentials"}, "ground_state": {"method": "r²SCAN+rVV10", "program": "dft", "energy_above_hull_meV_per_atom": 28, "magnetic_order": "none"}, "notes_on_the_results": {"notes": ["The remaining notes are on the crystal's structure and ground state.", "Learned potentials relaxed some other structures of this formula and put them higher, and DFT didn't calculate them, so one may still be lower."]}, "run_times": {"this_property": ["r²SCAN+rVV10 single point with band energies, 5 runs (20 atoms, 24 k-points): from 14 s (bands at 30 k-points) to 88 s (bands at 139 k-points) on 16 vCPUs, summing to 3.8 min.", "BoltzTraP2, band interpolation and Boltzmann transport (20 atoms, 7 bands, 277 irreducible k-points): 3 s on 4 vCPUs (AMD EPYC).", "Together these used 62 vCPU-minutes."]}}